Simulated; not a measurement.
{"material": "Fd-3m HfW₂(110) on F-43m ScAuSn(110)", "family": "metals on semiconductors and insulators", "design": {"substrate": "ScAuSn", "film": "HfW2", "fit": 1}, "method": "One abrupt interface between two stoichiometric slabs in vacuum, at 0 K, with the film strained to the substrate. Indices are on the axes of each space group's standard setting. Each crystal was relaxed beforehand in r²SCAN+rVV10 in VASP. The learned potential PET-MAD ranked its faces and endings, and with D3 chose the arrangement, and but for magnetic metals and some other magnets set the film's thinning and inner displacements and each slab's far face, which DFT holds as they are. r²SCAN+rVV10 in our DFT code (PAW, 480 eV, dipole correction) relaxed up to 6 Å on each side of the interface, and the same atoms of each slab alone, for up to three pairs of endings. The values are those of the pair with the highest work of separation less the cost of its two cuts, which is the potential's less what the bare slabs gain in DFT. Band edges are those of the unstrained bulk crystals in HSE06, plus any spin–orbit shift from r²SCAN in VASP, lined up by the atoms' potentials in each slab's middle, and followed to the interface along any field there.", "check_against_measurements": {"summary": "The barriers were compared with published measurements on 249 pairs, whatever face was measured and with a pair's two barriers related by its measured gap, and were 0.45 eV off for electrons and 0.53 for holes (root mean square), with the largest misses on wide gaps. Their differences between two substrates under one metal beat predicting none, though for electrons only narrowly without the gaps of over 5 eV, but those between two metals on one substrate didn't: they were 0.44 eV off against 0.38, though 70% of those measured at 0.2 eV or more had the right sign. The works were compared with those of 62 pairs, mostly from liquid drops on ceramics or glass and then raised by 28% (the median by which the solid metals' calculated surface energies exceed their liquids' measured surface tensions), and were 0.76 J/m² too high on average, most of all on nitrides, SiC and diamond, and their differences were worse than predicting none (1.04 against 0.54 J/m²). The dipole is unchecked. Where two metals' barriers were calculated to differ by 0.65 eV or more, the measured difference was typically a third of that, so a ranking of metals is the calculation's, and may not hold in real contacts. The 25 electron barriers that were calculated at 0.6 eV or less, with 1.5 eV or more for holes, were 0.5 eV too low on average. About a fifth of the library was added after this comparison: most of its magnets, ordered alloys and semimetals, every crystal of over 24 atoms, and those with Pr, Nd or a noble gas. Eleven electron barriers with those metals, seven of them Cr's, were then 0.77 eV off, or 0.43 without Cr on BN, which was 2.2 eV too low. Three more were stopped unfinished.", "properties": {"electron barrier": {"bar": "missed, with an error in a change of substrate of 0.63 eV, against a bar of 0.40 and 1.31 for predicting no change", "least_change_taken_as_resolved": "0.65 eV"}, "hole barrier": {"bar": "missed, with an error in a change of substrate of 0.80 eV, against a bar of 0.40 and 1.71 for predicting no change", "least_change_taken_as_resolved": "0.8 eV"}}, "failed": {"a barrier's change between two metals on one substrate": "an error of 0.44 eV, against a bar of 0.40 and 0.38 for predicting no change", "work of separation": "an error in a change of 1.04 J/m², against a bar of 0.45 and 0.54 for predicting no change"}}, "known_limit": "Against measurements of liquid metals on crystals with a gap, this method's works of separation did worse than predicting no change. They are those of ideal, clean faces, and can be many times the measured ones, above all on diamond, SiC and nitrides. Our DFT code often warns that a k-mesh, which is shifted off Γ, lacks the crystal's symmetry. For 107 bulk crystals with that warning, the HSE06 gaps were within 0.1 eV of VASP's. Its effect on the slabs is untested.", "warnings": ["Nothing tests how far the two crystals would react in time, or whether this interface could be grown. Other faces, endings or oxygen contents can give very different values."], "caution": "Some of these results are doubtful; see the notes after them.", "substrate": {"formula": "ScAuSn", "space_group": "F-43m", "lattice_lengths_A": [6.45, 6.45, 6.45], "face": "(110)", "cells_in_the_ending": 1, "outer_planes_before_relaxing": "ScAuSn, ScAuSn at 2.3 Å", "on_the_relaxed_bare_face": "each element's outermost atom lies at a depth of 0.0 Å for Sn, 0.3 Å for Sc and 0.3 Å for Au", "hse06_gap_eV": 0.16, "r2scan_rvv10_gap_without_spin_orbit_coupling_eV": 0.22, "spin_orbit_coupling_included": true, "bare_ionisation_energy_eV": 4.16, "bare_electron_affinity_eV": 4.01}, "film": {"formula": "HfW2", "space_group": "Fd-3m", "lattice_lengths_A": [7.558, 7.558, 7.558], "face": "(110)", "cells_in_the_ending": 1, "outer_planes_before_relaxing": "Hf₂W₂, W₂ at 1.3 Å, Hf₂W₂ at 2.7 Å", "on_the_relaxed_bare_face": "each element's outermost atom lies at a depth of 0.0 Å for W and 0.1 Å for Hf", "note": "The lattice lengths are the unstrained crystal's, and the bare levels the strained film's.", "bare_work_function_eV": 4.05}, "fit": "2 cells of HfW₂(110) on 3 of ScAuSn(110), with [001] along [1-1-2], in 88.2 Å² and 150 atoms; the film is strained by +4.5% and +4.5% in the plane and −3.0% along its normal", "values": {"electron_barrier_eV": 0.33, "hole_barrier_eV": -0.17, "work_of_separation_J_per_m2": 3.46, "shortest_distance_across_A": 2.69, "interface_dipole_eV": -0.28}, "standard_errors": {"work_of_separation_J_per_m2": 0.01, "electron_barrier_eV": 0.2, "hole_barrier_eV": 0.2, "interface_dipole_eV": 0.23, "shortest_distance_across_A": 0.07}, "definitions": {"electron_barrier_eV": "The substrate's conduction edge less the Fermi level.", "hole_barrier_eV": "The Fermi level less the substrate's valence edge.", "work_of_separation_J_per_m2": "The energy to part the interface into two relaxed slabs, with the film still strained.", "shortest_distance_across_A": "The shortest distance between an atom of the substrate and one of the film.", "interface_dipole_eV": "How far joining raises the film's levels against the substrate's, from where a common vacuum level puts them.", "standard_errors": "Rough allowances for tied endings, a field in a slab, charge in r²SCAN's bands or a semimetal's gap on the k-mesh. They aren't statistical, and leave out the method's own error."}, "search": ["the learned potential PET-MAD, with D3's dispersion, relaxed 32 placings of 3 pairs of endings, and has a work of separation of 3.51 J/m² for this one", "ScAuSn ends, before relaxing and in one cell of its face, in ScAuSn, ScAuSn at 2.3 Å", "HfW₂ ends, before relaxing and in one cell of its face, in Hf₂W₂, W₂ at 1.3 Å, Hf₂W₂ at 2.7 Å"], "other_endings": ["in the same DFT with HfW₂ ending in W₂, Hf₂W₂ at 1.3 Å, W₂ at 2.7 Å, which ranks 0.04 J/m² behind: electron barrier 0.26 eV, hole barrier −0.11 eV, dipole −0.52 eV and work of separation 3.43 J/m², with a bare work function of 3.75 eV for HfW₂ and W–Au nearest across (its joined cell's furthest atom, of W, moved 1.41 Å; less sure, for a negative barrier, states deep in a bare slab's gap and a rearranged joined cell)", "in the same DFT with HfW₂ ending in W, Hf₂W₂ at 1.3 Å, W₂ at 2.7 Å (the cut goes through a plane of W₂, and leaves it partly filled, with W), which ranks 0.14 J/m² behind: electron barrier 0.26 eV, hole barrier −0.11 eV, dipole −0.17 eV and work of separation 3.30 J/m², with a bare work function of 4.10 eV for HfW₂ and W–Au nearest across (its joined cell's furthest atom, of Au, moved 1.54 Å; less sure, for a negative barrier, states deep in a bare slab's gap and a rearranged joined cell)", "another pair of endings ties with the first, in this ranking or in the potential's alone, so its values could have come first"], "bonding": "shortest distance across 2.69 Å (W–Au, the film's atom first); contacts within 1.17 times their covalent radii and 0.7 Å of both atoms' shortest: W–Au 4.5 per nm² at 2.69–2.92 Å, W–Sn 5.7 per nm² at 2.73–3.13 Å, W–Sc 6.8 per nm² at 2.81–3.33 Å, Hf–Au 4.5 per nm² at 2.82–2.98 Å, Hf–Sn 5.7 per nm² at 2.96–3.46 Å, Hf–Sc 3.4 per nm² at 3.25–3.52 Å", "structure": {"cell_A": [[4.561, 6.45, 0.0], [-9.121, 6.45, 0.0], [0.0, 0.0, 48.0]], "symbols": "Sc Au Sn Sc Au Sn Sc Au Sn Sc Au Sn Sc Au Sn Sc Au Sn Sc Au Sn Sc Au Sn Sc Au Sn Sc Au Sn Sc Au Sn Sc Au Sn Sc Au Sn Sc Au Sn Sc Au Sn Sc Au Sn Sc Au Sn Sc Au Sn Sc Au Sn Sc Au Sn Sc Au Sn Sc Au Sn Sc Au Sn Sc Au Sn Sc Au Sn Sc Au Sn Sc Au Sn Sc Au Sn Sc Au Sn Sc Au Sn W W Hf Hf W W W W Hf Hf W W W W Hf Hf W W W W Hf Hf W W W W Hf Hf W W W W Hf Hf W W W W Hf Hf W W W W Hf Hf W W W W Hf Hf W W W W Hf Hf W W", "substrate_atoms": 90, "positions_from_the_learned_potential_A": [[-2.28, 9.73, 7.14], [-4.56, 11.41, 7.09], [-2.29, 6.58, 6.81], [-4.56, 6.45, 9.31], [-2.28, 8.03, 9.33], [-4.56, 9.65, 9.32], [-2.28, 9.67, 11.6], [-4.56, 11.29, 11.6], [-2.28, 6.45, 11.6], [-0.0, 6.45, 13.88], [-2.28, 8.06, 13.88], [-4.56, 9.67, 13.88], [-2.28, 9.67, 16.16], [-4.56, 4.84, 16.16], [-2.28, 6.45, 16.16], [-4.56, 6.45, 18.45], [-2.28, 8.06, 18.45], [-0.0, 9.67, 18.45], [-2.28, 9.67, 20.73], [-4.56, 11.29, 20.73], [-2.28, 6.45, 20.73], [-4.56, 6.45, 23.01], [-2.28, 8.06, 23.01], [-4.56, 9.67, 23.01], [-2.35, 9.63, 25.31], [-4.54, 11.3, 25.27], [-2.34, 6.43, 25.29], [-4.58, 5.96, 27.84], [-2.55, 7.97, 27.58], [-4.47, 10.45, 28.06], [2.28, 3.28, 7.14], [-0.0, 4.96, 7.09], [-6.85, 6.58, 6.81], [0.0, 0.0, 9.31], [-6.84, 8.03, 9.33], [-0.0, 3.2, 9.32], [2.28, 3.22, 11.6], [0.0, 4.84, 11.6], [-6.84, 6.45, 11.6], [-4.56, 6.45, 13.88], [-6.84, 8.06, 13.88], [0.0, 3.22, 13.88], [2.28, 3.22, 16.16], [-4.56, 11.29, 16.16], [-6.84, 6.45, 16.16], [0.0, 0.0, 18.45], [-6.84, 8.06, 18.45], [-4.56, 9.67, 18.45], [2.28, 3.22, 20.73], [0.0, 4.84, 20.73], [-6.84, 6.45, 20.73], [0.0, 0.0, 23.01], [-6.84, 8.06, 23.01], [0.0, 3.22, 23.01], [-6.83, 9.69, 25.31], [-0.02, 4.85, 25.29], [-6.73, 6.47, 25.27], [0.09, 0.38, 27.15], [-6.58, 8.05, 27.57], [0.01, 3.3, 27.66], [-2.28, 3.28, 7.14], [-4.56, 4.96, 7.09], [2.28, 6.58, 6.81], [0.0, 6.45, 9.31], [2.28, 8.03, 9.33], [-0.0, 9.65, 9.32], [-2.28, 3.22, 11.6], [-4.56, 4.84, 11.6], [2.28, 6.45, 11.6], [4.56, 6.45, 13.88], [-2.28, 1.61, 13.88], [-4.56, 3.22, 13.88], [-2.28, 3.22, 16.16], [-0.0, 4.84, 16.16], [2.28, 6.45, 16.16], [0.0, 6.45, 18.45], [-2.28, 1.61, 18.45], [-0.0, 3.22, 18.45], [-2.28, 3.22, 20.73], [-4.56, 4.84, 20.73], [2.28, 6.45, 20.73], [0.0, 6.45, 23.01], [2.28, 8.06, 23.01], [-4.56, 3.22, 23.01], [-2.26, 3.23, 25.26], [-4.57, 4.79, 25.22], [2.25, 6.43, 25.24], [-0.09, 6.47, 27.62], [2.25, 8.01, 27.53], [-0.1, 9.5, 27.34], [-0.03, 7.22, 41.19], [-0.02, 2.4, 41.19], [-2.88, 3.19, 39.97], [2.84, 6.44, 39.97], [-0.02, 4.81, 40.12], [-2.3, 6.42, 40.12], [-0.03, 2.37, 38.78], [-0.01, 7.25, 38.78], [1.68, 4.8, 37.49], [-1.73, 4.82, 37.49], [-0.02, 9.65, 37.44], [2.26, 8.04, 37.44], [-0.02, 7.23, 36.15], [-0.02, 2.39, 36.15], [-2.88, 3.19, 34.85], [2.83, 6.43, 34.86], [-0.02, 4.81, 34.85], [-2.3, 6.42, 34.85], [-0.02, 2.39, 33.54], [-0.02, 7.24, 33.56], [1.69, 4.78, 32.3], [-1.74, 4.82, 32.31], [-0.02, 9.66, 32.21], [2.26, 8.04, 32.2], [-0.01, 7.29, 30.94], [-0.03, 2.33, 30.89], [-2.82, 3.31, 29.74], [2.75, 6.29, 29.83], [-0.04, 4.84, 29.92], [-2.26, 6.4, 29.88], [-4.59, 10.45, 41.19], [-4.58, 5.63, 41.19], [-7.44, 6.41, 39.97], [-1.72, 9.66, 39.97], [-4.58, 8.03, 40.12], [-6.86, 9.65, 40.12], [-4.59, 5.6, 38.78], [-4.57, 10.47, 38.78], [-2.88, 8.03, 37.49], [-6.29, 8.05, 37.49], [4.54, 6.42, 37.44], [-2.3, 11.26, 37.44], [-4.58, 10.46, 36.15], [-4.58, 5.62, 36.15], [-7.44, 6.42, 34.85], [-1.73, 9.65, 34.86], [-4.58, 8.04, 34.85], [2.26, 3.2, 34.85], [-4.58, 5.62, 33.56], [-4.58, 10.46, 33.57], [-2.88, 8.03, 32.27], [-6.28, 8.06, 32.26], [-4.58, 12.87, 32.23], [-2.29, 11.27, 32.25], [-4.58, 10.44, 30.95], [-4.58, 5.64, 30.9], [-7.35, 6.39, 29.87], [-1.76, 9.67, 29.8], [-4.58, 8.06, 29.72], [2.21, 3.22, 29.74]], "relaxed_positions_A": [[-2.28, 9.73, 7.14], [-4.56, 11.41, 7.09], [-2.29, 6.58, 6.81], [-4.56, 6.45, 9.31], [-2.28, 8.03, 9.33], [-4.56, 9.65, 9.32], [-2.28, 9.67, 11.6], [-4.56, 11.29, 11.6], [-2.28, 6.45, 11.6], [0.0, 6.45, 13.88], [-2.28, 8.06, 13.88], [-4.56, 9.67, 13.88], [-2.28, 9.67, 16.16], [-4.56, 4.84, 16.16], [-2.28, 6.45, 16.16], [-4.56, 6.45, 18.45], [-2.28, 8.06, 18.45], [0.0, 9.67, 18.45], [-2.28, 9.67, 20.73], [-4.56, 11.29, 20.73], [-2.28, 6.45, 20.73], [-4.56, 6.45, 23.01], [-2.28, 8.06, 23.01], [-4.56, 9.67, 23.01], [-2.35, 9.65, 25.31], [-4.55, 11.3, 25.28], [-2.34, 6.44, 25.3], [-4.56, 5.93, 27.85], [-2.56, 7.97, 27.6], [-4.37, 10.49, 28.08], [2.28, 3.28, 7.14], [-0.0, 4.96, 7.09], [-6.85, 6.58, 6.81], [0.0, 0.0, 9.31], [-6.84, 8.03, 9.33], [-0.0, 3.2, 9.32], [2.28, 3.22, 11.6], [0.0, 4.84, 11.6], [-6.84, 6.45, 11.6], [-4.56, 6.45, 13.88], [-6.84, 8.06, 13.88], [0.0, 3.22, 13.88], [2.28, 3.22, 16.16], [-4.56, 11.29, 16.16], [-6.84, 6.45, 16.16], [0.0, 0.0, 18.45], [-6.84, 8.06, 18.45], [-4.56, 9.67, 18.45], [2.28, 3.22, 20.73], [0.0, 4.84, 20.73], [-6.84, 6.45, 20.73], [0.0, 0.0, 23.01], [-6.84, 8.06, 23.01], [0.0, 3.22, 23.01], [-6.82, 9.69, 25.32], [-0.03, 4.85, 25.28], [-6.73, 6.46, 25.27], [0.1, 0.45, 27.13], [-6.53, 8.06, 27.61], [0.01, 3.35, 27.65], [-2.28, 3.28, 7.14], [-4.56, 4.96, 7.09], [2.28, 6.58, 6.81], [0.0, 6.45, 9.31], [2.28, 8.03, 9.33], [-0.0, 9.65, 9.32], [-2.28, 3.22, 11.6], [-4.56, 4.84, 11.6], [2.28, 6.45, 11.6], [4.56, 6.45, 13.88], [-2.28, 1.61, 13.88], [-4.56, 3.22, 13.88], [-2.28, 3.22, 16.16], [0.0, 4.84, 16.16], [2.28, 6.45, 16.16], [0.0, 6.45, 18.45], [-2.28, 1.61, 18.45], [0.0, 3.22, 18.45], [-2.28, 3.22, 20.73], [-4.56, 4.84, 20.73], [2.28, 6.45, 20.73], [0.0, 6.45, 23.01], [2.28, 8.06, 23.01], [-4.56, 3.22, 23.01], [-2.26, 3.22, 25.29], [-4.56, 4.79, 25.22], [2.24, 6.44, 25.27], [-0.09, 6.46, 27.7], [2.23, 8.0, 27.6], [-0.11, 9.49, 27.36], [0.01, 7.2, 41.2], [0.02, 2.38, 41.2], [-2.84, 3.17, 39.98], [2.87, 6.42, 39.98], [0.01, 4.79, 40.13], [-2.26, 6.4, 40.13], [0.0, 2.35, 38.79], [0.03, 7.23, 38.79], [1.72, 4.78, 37.5], [-1.69, 4.8, 37.5], [0.02, 9.63, 37.45], [2.3, 8.01, 37.45], [0.01, 7.21, 36.16], [0.01, 2.37, 36.16], [-2.84, 3.17, 34.86], [2.87, 6.41, 34.87], [0.01, 4.79, 34.86], [-2.27, 6.4, 34.86], [0.01, 2.37, 33.56], [0.02, 7.21, 33.57], [1.73, 4.75, 32.33], [-1.71, 4.8, 32.33], [0.01, 9.63, 32.26], [2.29, 8.02, 32.25], [0.0, 7.22, 30.95], [0.04, 2.33, 30.94], [-2.81, 3.25, 29.8], [2.85, 6.32, 29.86], [0.03, 4.8, 29.96], [-2.26, 6.39, 29.88], [-4.55, 10.43, 41.2], [-4.54, 5.6, 41.2], [-7.4, 6.39, 39.98], [-1.69, 9.64, 39.98], [-4.55, 8.01, 40.13], [-6.82, 9.63, 40.13], [-4.56, 5.58, 38.79], [-4.53, 10.45, 38.79], [-2.84, 8.01, 37.5], [-6.25, 8.02, 37.5], [4.58, 6.4, 37.45], [-2.26, 11.24, 37.45], [-4.55, 10.43, 36.16], [-4.55, 5.6, 36.16], [-7.4, 6.4, 34.86], [-1.69, 9.63, 34.87], [-4.55, 8.01, 34.86], [2.3, 3.18, 34.86], [-4.55, 5.6, 33.57], [-4.55, 10.42, 33.58], [-2.85, 8.01, 32.29], [-6.25, 8.03, 32.28], [-4.55, 12.84, 32.28], [-2.26, 11.23, 32.28], [-4.56, 10.38, 30.97], [-4.56, 5.63, 30.92], [-7.39, 6.35, 29.89], [-1.72, 9.65, 29.83], [-4.55, 8.04, 29.75], [2.26, 3.18, 29.76]], "largest_force_eV_per_A": 0.051}, "notes_on_the_results": {"warnings": ["Alone, the slab of ScAuSn has states deep in its gap, as a face that isn't fully reconstructed does. Its bare levels, the dipole and the work may therefore be far from a real surface's, and so may the line-up where the crystals hardly bond.", "The Fermi level has reached r²SCAN's own valence band, whose carriers hold it back, so the barriers are less sure. The edges are read just behind the relaxed atoms.", "A negative barrier's size isn't reliable, since the edges were corrected after the charge had settled, and the k-mesh misses the band's extremum. It means that there is little or no barrier, and that the other is about the gap."]}, "run_times": ["structure search with the learned potential PET-MAD and D3 (150 atoms): 191 s on 16 vCPUs (Intel Xeon).", "r²SCAN+rVV10 potentials and edges of a bulk crystal in our DFT code (3 atoms): 4 s on 16 vCPUs (AMD EPYC).", "HSE06 band edges of a bulk crystal in our DFT code (3 atoms): 10 s on 16 vCPUs (AMD EPYC).", "r²SCAN+rVV10 relaxation of a slab in our DFT code, 7 runs (60 to 150 atoms): 101 to 1,053 s each on 16 vCPUs (AMD EPYC).", "r²SCAN+rVV10 single point of a slab in our DFT code, 3 runs (150 atoms): 342 to 442 s each on 60 vCPUs (AMD EPYC, Intel Xeon).", "r²SCAN+rVV10 single point of a slab in our DFT code, 4 runs (60 to 90 atoms): 58 to 117 s each on 16 vCPUs (AMD EPYC, Intel Xeon)."]}